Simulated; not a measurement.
{"property": "segregation of a dopant, solute or vacancy to a planar fault", "host": "ZnSe", "host_structure": "zinc-blende", "fault": "coherent twin boundary on (1 1 1)", "guest": "Fe on a site of Zn, at a charge of +1", "series": ["Guests on sites of Zn at the coherent twin boundary on (1 1 1) in zinc-blende ZnSe"], "definition": "A segregation energy is that of the cell with the guest at a site, less that with it at the reference, 7.8 Å from the fault's middle. A negative one means that the fault binds the guest. The twin is a rotated one, which keeps the crystal's polarity. The cell has a uniform background of opposite charge, and no free carriers. The record is for this charge alone, which needn't be the stable one. The fault is polar: in r²SCAN an electron's potential energy steps by +0.006 eV across it, as the height rises towards the cation face. So a positive guest lies 0.006 eV higher anywhere below the fault, until free carriers screen the step. Its energies are shifted to count from the crystal on the other side, with the repeated cell's own field taken out. Every method takes r²SCAN's step, so they agree more than they otherwise would.", "method": "r²SCAN, with plane waves and PAW, in a fixed periodic cell of 240 sites, in which the faults lie 16 Å apart and the guest 13.9 Å from its images. The learned potential PET-MAD, which knows no charge, relaxed 20 starts, with the guest or its neighbours pushed off each site. r²SCAN relaxed every atom, from each ideal site, shaken and without symmetry. The plane waves faded out smoothly about a cutoff of 510 eV, with Gaussian smearing of 0.01 eV, and energies are taken to zero width. The k-mesh was 2×2×1, shifted off Γ. The DFT code's search for lower electronic states ran on each final structure, and included magnetic ones. HSE06 and PBEsol repeated the main sites as single points on r²SCAN's structures, at 390 and 390 eV. The structures were scaled by 0.994 for PBEsol, which brings the pure host to that functional's own volume. There is no spin–orbit coupling, and no vibration or temperature. Neighbours are listed out to 2.99 Å, or to 1.22 times the nearest one's distance if that is more.", "known_errors": "No segregation energy has been checked against a measurement. Wider or longer cells moved ten guests' energies by 0.003 eV (3%) on average, and at most by 0.019. A search with about three times the starts, and harder shakes, changed one of 32 cases drawn at random by over 0.01 eV: an interstitial H, by 0.08. None of those guests had a lone pair.", "segregation_energy_on_the_site_nearest_the_fault's_middle_eV": {"r2SCAN": -0.004, "HSE06": -0.001, "PBEsol": -0.008}, "agreement": "Every method is within 0.01 of zero.", "sites": [{"height_ang": -1.23, "segregation_energy_eV": {"r2SCAN": -0.004, "HSE06": -0.001, "PBEsol": -0.008}, "r2SCAN": {"without_the_guest": {"stacking": "hexagonal", "neighbours_ang": "4 Se at 2.456", "bader_charge_e": 0.84}, "neighbours_ang": "1 Se at 2.415, 3 Se at 2.420", "move_off_the_site_ang": 0.0, "bader_charge_e": 1.12, "moment_muB": 3.77, "gap_on_a_mesh_that_misses_the_band_edges_eV": 0.61}}, {"height_ang": 2.05, "segregation_energy_eV": {"r2SCAN": 0.0, "HSE06": -0.002, "PBEsol": 0.002}, "r2SCAN": {"without_the_guest": {"stacking": "cubic", "neighbours_ang": "4 Se at 2.454", "bader_charge_e": 0.84}, "neighbours_ang": "4 Se at 2.418", "move_off_the_site_ang": 0.01, "bader_charge_e": 1.12, "moment_muB": 3.78, "gap_on_a_mesh_that_misses_the_band_edges_eV": 0.6}}, {"height_ang": -4.51, "segregation_energy_eV": {"r2SCAN": 0.005}, "r2SCAN": {"without_the_guest": {"stacking": "cubic", "neighbours_ang": "4 Se at 2.454", "bader_charge_e": 0.84}, "neighbours_ang": "1 Se at 2.414, 3 Se at 2.419", "move_off_the_site_ang": 0.0, "bader_charge_e": 1.12, "moment_muB": 3.77, "gap_on_a_mesh_that_misses_the_band_edges_eV": 0.6}}, {"height_ang": 5.32, "segregation_energy_eV": {"r2SCAN": 0.002}, "r2SCAN": {"without_the_guest": {"stacking": "cubic", "neighbours_ang": "4 Se at 2.454", "bader_charge_e": 0.84}, "neighbours_ang": "4 Se at 2.418", "move_off_the_site_ang": 0.0, "bader_charge_e": 1.12, "moment_muB": 3.77, "gap_on_a_mesh_that_misses_the_band_edges_eV": 0.6}}, {"height_ang": -7.78, "role": "the reference", "stands_at_eV": 0.006, "r2SCAN": {"without_the_guest": {"stacking": "cubic", "neighbours_ang": "4 Se at 2.454", "bader_charge_e": 0.84}, "neighbours_ang": "4 Se at 2.417", "move_off_the_site_ang": 0.0, "bader_charge_e": 1.12, "moment_muB": 3.77, "gap_on_a_mesh_that_misses_the_band_edges_eV": 0.61}}], "clean_fault_r2SCAN": {"energy_mJ_per_m2": 9.2, "expansion_along_the_normal_ang": 0.012, "volume_for_each_site_ang3": 22.76}, "perfect_crystal_r2SCAN": {"space_group": "F-43m (216)", "unstrained_cell_to_which_the_indices_refer": {"a_ang": 5.667, "b_ang": 5.667, "c_ang": 5.667, "alpha": 90.0, "beta": 90.0, "gamma": 90.0}, "bulk_modulus_at_fixed_shape_and_sites_GPa": 65, "unstrained_gap_eV": 1.88}, "structures_r2SCAN": {"about": "The atoms are those nearest the guest, in Å from it, with z along the fault's normal.", "cell_ang": [[12.021, -6.94, 0.0], [0.0, 13.88, 0.0], [0.0, 0.0, 32.739]], "at_a_height_of_-1.23_ang": ["Fe 0.000 0.000 0.000", "Se 0.000 0.000 2.415", "Se 1.973 1.139 -0.816", "Se 0.000 -2.279 -0.816", "Se -1.974 1.139 -0.816", "Zn 1.995 3.505 0.014", "Zn 4.033 -0.024 0.014", "Zn -2.038 -3.481 0.014", "Zn 2.037 -3.481 0.014", "Zn -4.033 -0.025 0.014", "Zn -1.996 3.505 0.014", "Zn 2.037 1.176 3.290", "Zn 0.000 -2.352 3.290", "Zn -2.037 1.176 3.289", "Zn -1.996 1.152 -3.325", "Zn 1.996 1.152 -3.325", "Zn 0.000 -2.305 -3.325"], "at_the_reference": ["Fe 0.000 0.000 0.000", "Se 0.000 0.000 2.415", "Se 1.974 1.140 -0.808", "Se 0.000 -2.279 -0.808", "Se -1.974 1.140 -0.808", "Zn 4.033 -0.024 0.017", "Zn 2.038 -3.481 0.016", "Zn -4.033 -0.024 0.017", "Zn 1.996 3.505 0.017", "Zn -2.038 -3.481 0.017", "Zn -1.996 3.505 0.017", "Zn -2.037 -1.176 3.283", "Zn 2.037 -1.176 3.283", "Zn 0.000 2.352 3.283", "Zn 1.996 1.152 -3.318", "Zn 0.000 -2.305 -3.318", "Zn -1.996 1.152 -3.318"]}, "run_times": ["r²SCAN relaxation of the perfect crystal, in the DFT code (2 atoms): 9 s on 8 vCPUs (AMD EPYC).", "r²SCAN relaxation of a fault, with single points of it and of the perfect crystal, in the DFT code, 2 runs (20 to 44 atoms): 309 to 900 s each on 16 vCPUs (Intel Xeon).", "a search of a guest's sites and forms on the learned potential PET-MAD (240 atoms): 131 s on 16 vCPUs (AMD EPYC).", "r²SCAN runs of the wide cell without a guest, in the DFT code, 2 runs (240 atoms): 97 to 770 s each on 16 vCPUs (Intel Xeon).", "r²SCAN relaxation and single point of a guest at one site, in the DFT code (240 atoms): 1,046 s on 32 vCPUs (AMD EPYC).", "r²SCAN relaxation and single point of a guest at one site, in the DFT code, 4 runs (240 atoms): 60 to 77 s each on one H100.", "HSE06 single points on r²SCAN's structures, in the DFT code (240 atoms): 215 s on one H100.", "PBEsol search for the perfect crystal's volume, in the DFT code (2 atoms): 4 s on 8 vCPUs (AMD EPYC).", "PBEsol single points on r²SCAN's structures, in the DFT code, 3 runs (240 atoms): 888 to 1,273 s each on 16 vCPUs (Intel Xeon 6975P-C, Intel Xeon Platinum 8488C)."]}